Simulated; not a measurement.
{"property": "nucleation of a metal on a surface: a small cluster, flat against heaped", "metal": "In", "atoms": 6, "substrate": "Ta(110)", "series": ["In clusters on Ta(110), by the number of atoms", "Clusters of 6 atoms on Ta(110), by the metal", "Clusters of 6 In atoms, by the substrate"], "slab": "The slab was cut from the bulk crystal, and its lowest 48 atoms are held. Its cell has 96 atoms.", "method": "Plane-wave PAW DFT, with a dipole correction, a 3×3 k-mesh and 0.15 eV of Gaussian smearing, from which the energies are extrapolated to none. r²SCAN+rVV10 (cutoff 450 eV) chose the structures. RPBE (420 eV) and PBEsol (420 eV) relaxed those again wherever they give a value, with no wider search. Each of these has its own lattice constant. In the DFT code each final energy had a search for lower electronic states with collinear spins, which doesn't try every magnetic order. There is no spin–orbit, zero-point or thermal term, and no vibrations were calculated. The free atom is in each method's lowest state, which needn't be the real atom's.", "search": "The learned potentials PET-MAD-S v1.6.0 and PET-OMat-S v1.0.0 (with D3) relaxed 200 random, grown and altered starts, and any that split or came within 4.3 Å of its periodic image was dropped. r²SCAN+rVV10 at 450 eV on a 2×2 k-mesh shifted off Γ began to relax 19 of their low structures, and went on with 8, of which 4 had the full settings. A potential also chose some of the relaxations' steps, but every structure here ends on DFT's own forces (at most 0.06 eV/Å, or 0.08 in the other relaxed methods).", "definitions": "A cluster is heaped if an atom sits on top of others, or stands over 1.2 Å above one and clearly further from the slab, so an upright one counts. Any other is called flat, and can be tilted, puckered or even three-dimensional. Either may be a saddle. One under which a bond of the slab has parted counts apart, as reacted. Reactions, alloying and defects weren't searched for. But for their difference, the energies are of the lower of flat and heaped, and a positive binding is a gain.", "known_errors": "This method missed our own marks against measurements. In r²SCAN+rVV10, dimers' binding on metals had a median error of 47% (0.09 eV; always guessing the measured median gives 34%), too strong in 6 of 14, with the right sign in 10 of 11 changes over 0.1 eV. Lone atoms' binding, nearly all on metals, had a median error of 26% (0.53 eV; always guessing the measured median gives 15%), too strong in 21 of 26, with the right sign in 48 of 62 changes over 0.1 eV. Whether the flat cluster of six is the lower gave the observed wetting in 50 of 59 pairs, and wrongly said 'wets' in 9 and 'does not wet' in 0, while guessing that metals alone are wetted gets 50. No nitride, silica or passivated face was among these. A search of twice the effort from another seed, on 25 random pairs of this sort, ended over 0.1 eV lower for 8 of 129 structures and as much higher for 1 (by at most 1.2 eV, or 11% of that one's binding against free atoms). It found 6 forms that the first hadn't, and missed 3. With a denser mesh (and a metal one layer thicker) or a wider sheet, the binding per atom of 12 clusters of four against free atoms moved by at most 0.09 eV (2%). Heaped less flat moved by at most 0.11 eV (10% of its mean size), but for one case whose new search missed the lowest heap, by 2.0 eV.", "doubts": ["Some of these results are doubtful; see the notes after them."], "energies_eV": {"heaped less flat, for the whole cluster (positive if flat is lower)": {"r²SCAN+rVV10": 0.88, "RPBE": 0.6, "PBEsol": 0.87}, "binding per atom, against lone adatoms": {"r²SCAN+rVV10": 0.27, "RPBE": 0.18, "PBEsol": 0.32}, "binding of the last atom, against a lone adatom": {"r²SCAN+rVV10": 0.4, "RPBE": 0.24, "PBEsol": 0.44}, "binding per atom, against free atoms": {"r²SCAN+rVV10": 3.45, "RPBE": 2.59, "PBEsol": 3.41}, "binding against two clusters, of 4 and 2 atoms": {"r²SCAN+rVV10": 0.6, "RPBE": 0.4, "PBEsol": 0.63}, "binding against two clusters, of 3 and 3 atoms": {"r²SCAN+rVV10": 0.59, "RPBE": 0.33, "PBEsol": 0.6}}, "agreement_on_the_sign": {"heaped less flat, for the whole cluster (positive if flat is lower)": "all 3 methods agree", "binding per atom, against lone adatoms": "all 3 methods agree"}, "structures_in_r²SCAN+rVV10": {"surface_cell_ang": [[11.41, -8.07], [7.61, 10.76]], "flat": {"shape": "planar", "raised_atoms": 0, "distances_between_neighbours_ang": [2.96, 2.96, 2.98, 2.99, 3.03, 3.03, 3.18, 3.39, 3.4], "each_atom's_nearest_in_the_slab_ang": ["Ta 2.93, Ta 3.06, Ta 3.23", "Ta 2.93, Ta 2.95, Ta 3.09", "Ta 2.91, Ta 2.97, Ta 3.26, Ta 3.27", "Ta 2.93, Ta 3.06, Ta 3.23", "Ta 2.93, Ta 2.95, Ta 3.09", "Ta 2.91, Ta 2.97, Ta 3.26, Ta 3.27"], "heights_over_the_clean_slab's_highest_atom_but_H_ang": [2.46, 2.4, 2.36, 2.45, 2.4, 2.36], "largest_move_of_a_slab_atom_but_H_ang": 0.12, "bader_charge_e": -1.06, "atoms'_Hirshfeld_moments_muB": [0.0, 0.0, 0.0, 0.0, 0.0, 0.0], "moment_of_the_cell_muB": 0.0, "work_function_eV": 4.67, "binding_within_the_cluster_lifted_off_and_frozen_eV": 8.66, "binding_of_that_frozen_cluster_to_the_slab_eV": 12.02, "distance_to_its_periodic_image_ang": 6.8, "atoms_from_its_middle_ang": ["In -0.57 1.48 0.05", "In -3.53 1.45 0.00", "In -2.41 -1.37 -0.05", "In 0.57 -1.48 0.05", "In 3.53 -1.45 0.00", "In 2.41 1.37 -0.05"], "nearest_slab_atoms_ang": ["Ta 3.38 2.77 -2.41", "Ta -3.37 -2.78 -2.41", "Ta -4.33 -0.10 -2.36", "Ta 4.33 0.10 -2.36", "Ta -0.55 -2.76 -2.35", "Ta 0.55 2.76 -2.35", "Ta 2.31 -2.77 -2.35", "Ta -2.31 2.77 -2.35", "Ta 1.42 0.00 -2.49", "Ta -1.42 0.00 -2.49", "Ta -5.17 2.66 -2.32", "Ta 5.17 -2.66 -2.32"]}, "heaped": {"shape": "three-dimensional", "raised_atoms": 1, "distances_between_neighbours_ang": [2.91, 2.92, 2.98, 3.07, 3.08, 3.14, 3.15, 3.15, 3.16], "each_atom's_nearest_in_the_slab_ang": ["Ta 2.80, Ta 3.02", "Ta 2.80, Ta 3.05", "Ta 2.94, Ta 2.97, Ta 3.26, Ta 3.30", "Ta 4.30", "Ta 2.91, Ta 2.91, Ta 3.15, Ta 3.31", "Ta 2.88, Ta 2.90, Ta 3.17, Ta 3.28"], "heights_over_the_clean_slab's_highest_atom_but_H_ang": [2.34, 2.37, 2.43, 4.42, 2.37, 2.32], "largest_move_of_a_slab_atom_but_H_ang": 0.2, "bader_charge_e": -0.9, "atoms'_Hirshfeld_moments_muB": [0.0, 0.0, 0.0, 0.0, 0.0, 0.0], "moment_of_the_cell_muB": 0.0, "work_function_eV": 4.6, "binding_within_the_cluster_lifted_off_and_frozen_eV": 8.18, "binding_of_that_frozen_cluster_to_the_slab_eV": 11.62, "distance_to_its_periodic_image_ang": 7.1, "atoms_from_its_middle_ang": ["In 0.40 1.88 -0.37", "In -1.98 -1.47 -0.34", "In 1.09 -1.18 -0.28", "In -0.86 0.29 1.71", "In -2.73 1.60 -0.34", "In 4.07 -1.11 -0.39"], "nearest_slab_atoms_ang": ["Ta 1.23 3.06 -2.76", "Ta -2.76 -2.64 -2.76", "Ta 5.03 0.24 -2.74", "Ta 2.94 -2.51 -2.66", "Ta -1.63 2.98 -2.65", "Ta -3.67 0.09 -2.65", "Ta 0.08 -2.57 -2.67", "Ta 2.14 0.33 -2.61", "Ta -0.75 0.19 -2.59", "Ta -4.50 2.87 -2.61", "Ta 5.85 -2.49 -2.62"]}}, "lone_adatom": {"binding_against_the_free_atom_eV": {"r²SCAN+rVV10": 3.17, "RPBE": 2.41, "PBEsol": 3.09}, "in_r²SCAN+rVV10": {"each_atom's_nearest_in_the_slab_ang": ["Ta 2.84, Ta 2.84, Ta 3.18, Ta 3.21"], "heights_over_the_clean_slab's_highest_atom_but_H_ang": [2.24], "largest_move_of_a_slab_atom_but_H_ang": 0.08, "bader_charge_e": -0.11, "atoms'_Hirshfeld_moments_muB": [0.0], "moment_of_the_cell_muB": 0.0, "work_function_eV": 4.79}}, "free_atom's_unpaired_electrons": {"r²SCAN+rVV10": 1.0, "RPBE": 1.0, "PBEsol": 1.0}, "clean_slab_in_r²SCAN+rVV10": {"work_function_eV": 4.99}, "other_runs": "Those of the lone adatom, the clean slab and the other references are in this pair's record of two atoms, and each smaller cluster's in its own.", "notes_on_the_results": {"doubts": ["With 6 In a learned potential gave a lower structure that came too near its periodic image, such as an endless chain, so a larger cell may hold a lower and longer shape."]}, "run_times": ["search for a cluster's structures on the learned potential PET-MAD-S v1.6.0 (102 atoms): 454 s on 8 vCPUs (AMD EPYC).", "search for a cluster's structures on the learned potential PET-OMat-S v1.0.0 (102 atoms): 338 s on 8 vCPUs (AMD EPYC).", "r²SCAN+rVV10 points of a first look at a cluster (first steps chosen on PET-MAD-S v1.6.0, corrected to them), in the DFT code, 11 runs (102 atoms): 326 to 1,458 s each on 8 vCPUs (AMD EPYC, AMD EPYC 9755, Intel Xeon).", "r²SCAN+rVV10 points of a first look at a cluster (first steps chosen on PET-OMat-S v1.0.0, corrected to them), in the DFT code, 8 runs (102 atoms): 382 to 819 s each on 8 vCPUs (AMD EPYC, AMD EPYC 9755, Intel Xeon).", "r²SCAN+rVV10 points that relax a cluster (first steps chosen on PET-MAD-S v1.6.0, corrected to them), in the DFT code, 3 runs (102 atoms): 440 to 475 s each on 8 vCPUs (AMD EPYC, AMD EPYC 9755).", "r²SCAN+rVV10 points that relax a cluster (first steps chosen on PET-OMat-S v1.0.0, corrected to them), in the DFT code (102 atoms): 442 s on 8 vCPUs (AMD EPYC).", "r²SCAN+rVV10 points that relax a cluster, with the search for lower states (first steps chosen on PET-MAD-S v1.6.0, corrected to them), in the DFT code, 4 runs (102 atoms): 1,790 to 3,858 s each on 32 vCPUs (AMD EPYC 9755, Intel Xeon).", "RPBE points that relax a cluster, with the search for lower states (first steps chosen on PET-MAD-S v1.6.0, corrected to them), in the DFT code, 2 runs (102 atoms): 1,739 to 1,812 s each on 32 vCPUs (AMD EPYC 9755).", "PBEsol points that relax a cluster, with the search for lower states (first steps chosen on PET-MAD-S v1.6.0, corrected to them), in the DFT code, 2 runs (102 atoms): 951 to 1,620 s each on 32 vCPUs (AMD EPYC 9755, Intel Xeon).", "r²SCAN+rVV10 single points of a cluster lifted off its slab, with the search for lower states, in the DFT code, 2 runs (6 atoms): 159 to 259 s each on 8 vCPUs (AMD EPYC 9755, Intel Xeon)."]}